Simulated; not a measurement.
{"formula": "AgTeO4", "space_group": "P2/m", "property": "band gap", "method": {"name": "HSE06, without phonons or spin–orbit coupling, but for the values that name the coupling", "program": "dft", "known_error": "We have no test on such magnets, and in our tests on 44 magnetic insulators of 3d metals HSE06 missed the measured gap by 0.7 eV on average."}, "notes": ["Whether the gap is direct is judged in the zone of the magnetic cell, which is twice as large as the crystal's primitive cell and folds its bands.", "That is with the moments along c, and is only an estimate, since a magnet's band edges may be other states in the two methods.", "The remaining notes are on the crystal's structure and ground state.", "A non-collinear magnetic order, of which none was calculated, may be lower.", "r²SCAN+rVV10 can choose the wrong magnetic order, or give one to a crystal that really has none."], "structure": {"cell": {"a": 5.078, "b": 3.079, "c": 5.085, "beta": 99.51}, "sites": [["Ag", "1a", 0, 0, 0], ["Te", "1h", 0.5, 0.5, 0.5], ["O", "2m", 0.3636, 0, 0.6888], ["O", "2n", 0.1797, 0.5, 0.2487]], "relaxed_in": "r²SCAN+rVV10", "starting_structure": "a guess, made by putting other elements into another crystal's structure, and relaxing or resizing it with learned potentials"}, "values": {"band_gap_eV": 1.88, "gap_type": "indirect", "least_direct_gap_eV": 1.92, "band_gap_with_spin_orbit_eV": 1.87, "sizes_of_the_largest_moments_within_atomic_spheres_μB": {"Ag": 0.54}}, "ground_state": {"method": "r²SCAN+rVV10", "program": "dft", "energy_above_hull_meV_per_atom": 95, "band_gap_eV": 0.76, "band_gap_with_spin_orbit_eV": 0.76, "magnetic_order": "antiferromagnetic"}, "notes_on_the_results": {"notes": ["The gap with spin–orbit coupling is HSE06's, less the 0.01 eV that the coupling takes from the gap in r²SCAN+rVV10 on this structure.", "The remaining notes are on the crystal's structure and ground state.", "The crystal's relaxation began in space group Cmmm with 6 atoms in the primitive cell, and didn't keep that symmetry.", "The crystal lies 95 meV per atom above another structure of this formula, one built by analogy with a form of AgNpO₄, in space group P2_1/c."]}, "run_times": {"this_property": ["HSE06 single point with band energies (12 atoms, 50 k-points, bands at 9 k-points, spin-polarised): 43 s on 16 vCPUs (Intel Xeon)."]}}